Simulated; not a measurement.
{"series": "Adsorption of the methylaluminium chlorides on a free monolayer of h-BN", "what_changes": "the number of Cl", "about": "These values are gathered from the members' own records, and the series may have further members that aren't given here. A pair of members is compared in the methods that have both. The methods disagree on it if two put it in opposite orders, each by more than any stated margin, and it's otherwise too close to tell if one is within that margin. Signs are counted likewise. A percentage is null where the mean size is within the margin. Agreement between methods doesn't show that they're right.", "quantities": [{"quantity": "adsorption energy, in eV", "methods_and_checks": ["Plane-wave PAW DFT, with one adsorbate in a periodic slab's cell. A learned potential proposed the poses, r²SCAN+rVV10 relaxed the best, and the other functionals took its lowest structure, which they relaxed again on metals and left as it was elsewhere, so another form may be lower in them. Each value is for the lowest structure found in which the adsorbate stays whole, counted from the clean slab and the free adsorbate, and is negative for binding. A member that reacted in every start, or in effect in its lowest structure, is missing. Reactions weren't searched for and no barrier was calculated, so a member with no remark on a lower product may be only metastable too. Members can also differ in their cell, as each one's coverage shows, and unlike surfaces in their slab's thickness and in how fully they're ended."], "members": [{"member": "AlMe3", "note": "0.7 per nm²; Al partly bonded to the surface's N at 2.47 Å; counted from the monomer, though its vapour can be largely dimers; its class is unchecked against measurements", "r²SCAN+rVV10": -0.59, "rev-vdW-DF2": -0.52, "RPBE-D3": -0.48, "HSE06-D3": -0.59, "ωB97M-V": -0.68}, {"member": "AlMe2Cl", "note": "0.7 per nm²; Al partly bonded to the surface's N at 2.35 Å; counted from the monomer, though its vapour can be largely dimers; its class is unchecked against measurements", "r²SCAN+rVV10": -0.61, "rev-vdW-DF2": -0.52, "RPBE-D3": -0.49, "HSE06-D3": -0.62, "ωB97M-V": -0.7}, {"member": "AlCl3", "note": "0.7 per nm²; Al bonded to the surface's N at 2.15 Å; counted from the monomer, though its vapour can be largely dimers; its class is unchecked against measurements", "r²SCAN+rVV10": -0.82, "rev-vdW-DF2": -0.71, "RPBE-D3": -0.69, "HSE06-D3": -0.87, "ωB97M-V": -0.91}], "agreement": {"margin": 0.05, "all methods": {"on_each_member's_sign": {"agree": 3, "disagree": 0}, "on_each_pair's_order": {"agree": 2, "disagree": 0, "too_close_to_tell": 1}}, "rev-vdW-DF2 against r²SCAN+rVV10": {"on_each_member's_sign": {"agree": 3, "disagree": 0}, "on_each_pair's_order": {"agree": 2, "disagree": 0, "too_close_to_tell": 1}, "mean_difference": 0.09, "mean_absolute_difference_as_percent_of_the_mean_size": 13.4, "mean_absolute_difference_in_changes_between_members_as_percent_of_their_mean_size": 17.4}, "RPBE-D3 against r²SCAN+rVV10": {"on_each_member's_sign": {"agree": 3, "disagree": 0}, "on_each_pair's_order": {"agree": 2, "disagree": 0, "too_close_to_tell": 1}, "mean_difference": 0.12, "mean_absolute_difference_as_percent_of_the_mean_size": 17.8, "mean_absolute_difference_in_changes_between_members_as_percent_of_their_mean_size": 8.7}, "HSE06-D3 against r²SCAN+rVV10": {"on_each_member's_sign": {"agree": 3, "disagree": 0}, "on_each_pair's_order": {"agree": 2, "disagree": 0, "too_close_to_tell": 1}, "mean_difference": -0.02, "mean_absolute_difference_as_percent_of_the_mean_size": 3.0, "mean_absolute_difference_in_changes_between_members_as_percent_of_their_mean_size": 21.7}, "ωB97M-V against r²SCAN+rVV10": {"on_each_member's_sign": {"agree": 3, "disagree": 0}, "on_each_pair's_order": {"agree": 2, "disagree": 0, "too_close_to_tell": 1}, "mean_difference": -0.09, "mean_absolute_difference_as_percent_of_the_mean_size": 13.4, "mean_absolute_difference_in_changes_between_members_as_percent_of_their_mean_size": 0.0}}}]}